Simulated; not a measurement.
{"series": "Adsorption of the chlorosilanes on fluorinated monoclinic ZrO₂(-111), with 18.0 F per nm², beyond DFT", "what_changes": "the number of Cl", "about": "These values are gathered from the members' own records, and the series may have further members that aren't given here. A pair of members is compared in the methods that have both. The methods disagree on it if two put it in opposite orders, each by more than any stated margin, and it's otherwise too close to tell if one is within that margin. Signs are counted likewise. A percentage is null where the mean size is within the margin. Agreement between methods doesn't show that they're right.", "quantities": [{"quantity": "adsorption energy, in eV", "methods_and_checks": ["Plane-wave PAW DFT, with one adsorbate in a periodic slab's cell. A learned potential proposed the poses, r²SCAN+rVV10 relaxed the best, and the other functionals took its lowest structure, which they relaxed again on metals and left as it was elsewhere, so another form may be lower in them. Each value is for the lowest structure found in which the adsorbate stays whole, counted from the clean slab and the free adsorbate, and is negative for binding. A member that reacted in every start, or in effect in its lowest structure, is missing. Reactions weren't searched for and no barrier was calculated, so a member with no remark on a lower product may be only metastable too. Members can also differ in their cell, as each one's coverage shows, and unlike surfaces in their slab's thickness and in how fully they're ended. The methods beyond DFT are single points on r²SCAN+rVV10's structures. The RPA takes the whole slab and PBEsol's orbitals, and rSE adds renormalised single excitations. A CCSD(T)-corrected value is RPA+rSE's on the slab, or failing that r²SCAN+rVV10's, plus CCSD(T)'s difference from it on a capped cluster."], "members": [{"member": "SiH4", "note": "0.8 per nm²; H partly bonded to the surface's Zr at 2.45 Å; counted from a metastable form of the clean slab; in r²SCAN+rVV10 its class is unchecked against measurements; in RPA+rSE its class is unchecked against measurements", "RPA+rSE": -0.31, "RPA": -0.22, "r²SCAN+rVV10": -0.31, "rev-vdW-DF2": -0.23, "RPBE-D3": -0.18, "HSE06-D3": -0.38, "ωB97M-V": -0.34}, {"member": "SiCl4", "note": "0.8 per nm²; no bond to the surface; counted from a metastable form of the clean slab; in r²SCAN+rVV10 its class is unchecked against measurements; in RPA+rSE its class is unchecked against measurements", "RPA+rSE": -0.43, "RPA": -0.34, "r²SCAN+rVV10": -0.46, "rev-vdW-DF2": -0.35, "RPBE-D3": -0.37, "HSE06-D3": -0.59, "ωB97M-V": -0.5}], "agreement": {"margin": 0.05, "all methods": {"on_each_member's_sign": {"agree": 2, "disagree": 0}, "on_each_pair's_order": {"agree": 1, "disagree": 0}}, "RPA against RPA+rSE": {"on_each_member's_sign": {"agree": 2, "disagree": 0}, "on_each_pair's_order": {"agree": 1, "disagree": 0}, "mean_difference": 0.09, "mean_absolute_difference_as_percent_of_the_mean_size": 24.3, "mean_absolute_difference_in_changes_between_members_as_percent_of_their_mean_size": 0.0}, "r²SCAN+rVV10 against RPA+rSE": {"on_each_member's_sign": {"agree": 2, "disagree": 0}, "on_each_pair's_order": {"agree": 1, "disagree": 0}, "mean_difference": -0.015, "mean_absolute_difference_as_percent_of_the_mean_size": 4.1, "mean_absolute_difference_in_changes_between_members_as_percent_of_their_mean_size": 25.0}, "rev-vdW-DF2 against RPA+rSE": {"on_each_member's_sign": {"agree": 2, "disagree": 0}, "on_each_pair's_order": {"agree": 1, "disagree": 0}, "mean_difference": 0.08, "mean_absolute_difference_as_percent_of_the_mean_size": 21.6, "mean_absolute_difference_in_changes_between_members_as_percent_of_their_mean_size": 0.0}, "RPBE-D3 against RPA+rSE": {"on_each_member's_sign": {"agree": 2, "disagree": 0}, "on_each_pair's_order": {"agree": 1, "disagree": 0}, "mean_difference": 0.095, "mean_absolute_difference_as_percent_of_the_mean_size": 25.7, "mean_absolute_difference_in_changes_between_members_as_percent_of_their_mean_size": 58.3}, "HSE06-D3 against RPA+rSE": {"on_each_member's_sign": {"agree": 2, "disagree": 0}, "on_each_pair's_order": {"agree": 1, "disagree": 0}, "mean_difference": -0.115, "mean_absolute_difference_as_percent_of_the_mean_size": 31.1, "mean_absolute_difference_in_changes_between_members_as_percent_of_their_mean_size": 75.0}, "ωB97M-V against RPA+rSE": {"on_each_member's_sign": {"agree": 2, "disagree": 0}, "on_each_pair's_order": {"agree": 1, "disagree": 0}, "mean_difference": -0.05, "mean_absolute_difference_as_percent_of_the_mean_size": 13.5, "mean_absolute_difference_in_changes_between_members_as_percent_of_their_mean_size": 33.3}}}]}